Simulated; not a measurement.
{"series": "Adsorption of H on amorphous HfO₂", "what_changes": "how the surface is ended", "about": "These values are gathered from the members' own records, and the series may have further members that aren't given here. A pair of members is compared in the methods that have both. The methods disagree on it if two put it in opposite orders, each by more than any stated margin, and it's otherwise too close to tell if one is within that margin. Signs are counted likewise. A percentage is null where the mean size is within the margin. Agreement between methods doesn't show that they're right.", "quantities": [{"quantity": "adsorption energy, in eV", "methods_and_checks": ["Plane-wave PAW DFT, with one adsorbate in a periodic slab's cell. A learned potential proposed the poses, r²SCAN+rVV10 relaxed the best, and the other functionals took its lowest structure, which they relaxed again on metals and left as it was elsewhere, so another form may be lower in them. Each value is for the lowest structure found in which the adsorbate stays whole, counted from the clean slab and the free adsorbate, and is negative for binding. A member that reacted in every start, or in effect in its lowest structure, is missing. Reactions weren't searched for and no barrier was calculated, so a member with no remark on a lower product may be only metastable too. Members can also differ in their cell, as each one's coverage shows, and unlike surfaces in their slab's thickness and in how fully they're ended."], "members": [{"member": "bare amorphous HfO₂", "note": "0.8 per nm²; H bonded to the surface's O at 0.96 Å; its class is unchecked against measurements", "r²SCAN+rVV10": -1.89, "rev-vdW-DF2": -1.82, "RPBE-D3": -1.5, "HSE06-D3": -1.89, "ωB97M-V": -1.87}, {"member": "amorphous HfO₂ with 6.7 F per nm²", "note": "0.8 per nm²; H bonded to the surface's O at 0.96 Å, reaching below the outermost atoms; counted from a metastable form of the clean slab; its class is unchecked against measurements", "r²SCAN+rVV10": -0.85, "rev-vdW-DF2": -0.85, "RPBE-D3": -0.62, "HSE06-D3": -0.83, "ωB97M-V": -0.66}, {"member": "amorphous HfO₂ with 6.7 OH per nm²", "note": "0.8 per nm²; H bonded to the surface's O at 0.96 Å, reaching below the outermost atoms; its class is unchecked against measurements", "r²SCAN+rVV10": -0.72, "rev-vdW-DF2": -0.75, "RPBE-D3": -0.58, "HSE06-D3": -0.71, "ωB97M-V": -0.45}], "agreement": {"margin": 0.05, "all methods": {"on_each_member's_sign": {"agree": 3, "disagree": 0}, "on_each_pair's_order": {"agree": 2, "disagree": 0, "too_close_to_tell": 1}}, "rev-vdW-DF2 against r²SCAN+rVV10": {"on_each_member's_sign": {"agree": 3, "disagree": 0}, "on_each_pair's_order": {"agree": 3, "disagree": 0}, "mean_difference": 0.0133, "mean_absolute_difference_as_percent_of_the_mean_size": 2.9, "mean_absolute_difference_in_changes_between_members_as_percent_of_their_mean_size": 8.5}, "RPBE-D3 against r²SCAN+rVV10": {"on_each_member's_sign": {"agree": 3, "disagree": 0}, "on_each_pair's_order": {"agree": 2, "disagree": 0, "too_close_to_tell": 1}, "mean_difference": 0.253, "mean_absolute_difference_as_percent_of_the_mean_size": 22.0, "mean_absolute_difference_in_changes_between_members_as_percent_of_their_mean_size": 21.4}, "HSE06-D3 against r²SCAN+rVV10": {"on_each_member's_sign": {"agree": 3, "disagree": 0}, "on_each_pair's_order": {"agree": 3, "disagree": 0}, "mean_difference": 0.01, "mean_absolute_difference_as_percent_of_the_mean_size": 0.9, "mean_absolute_difference_in_changes_between_members_as_percent_of_their_mean_size": 1.7}, "ωB97M-V against r²SCAN+rVV10": {"on_each_member's_sign": {"agree": 3, "disagree": 0}, "on_each_pair's_order": {"agree": 3, "disagree": 0}, "mean_difference": 0.16, "mean_absolute_difference_as_percent_of_the_mean_size": 13.9, "mean_absolute_difference_in_changes_between_members_as_percent_of_their_mean_size": 21.4}}}]}